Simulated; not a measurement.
{"formula": "TaO2F", "space_group": "Cc", "property": "effective masses", "method": {"name": "r²SCAN without spin–orbit coupling or phonons, as the bare bands' conductivity masses, averaged over each edge's carriers at 300 K", "program": "The DFT code and BoltzTraP2 26.3.1", "known_error": "In our tests against HSE06 with spin–orbit coupling, r²SCAN's mean masses were 8% off for the electrons of 12 semiconductors and 13% off for the holes of nine, which were mostly too light."}, "notes": ["A carrier's mass is the harmonic mean over directions.", "The distance to the next band is the least at one k-point, among the states within 0.1 eV of the edge.", "Spin–orbit coupling on its heavy atoms can change the masses markedly.", "The remaining notes are on the crystal's structure and ground state.", "In a wide-gap oxide of Ti, V, Nb, Ta, Mo or W, the gap in r²SCAN is typically 0 to 15% below the measured edge of absorption, by our tests.", "With spin–orbit coupling a gap in r²SCAN is usually too narrow, so it needn't be nearer the real one than the gap without."], "structure": {"cell": {"a": 9.372, "b": 5.57, "c": 5.584, "beta": 125.79}, "sites": [["Ta", "4a", 0, 0.2211, 0], ["O", "4a", 0.021, 0.0282, 0.7478], ["O", "4a", 0.2474, 0.2922, 0.2594], ["F", "4a", 0.4743, 0.0235, 0.7544]], "relaxed_in": "r²SCAN", "starting_structure": "a guess, made by putting other elements into another crystal's structure, and relaxing or resizing it with learned potentials"}, "values": {"electron_mass_mₑ": 0.78, "electron_masses_by_direction_mₑ": {"along c": 0.42, "along b": 0.69, "normal to the bc plane": 23}, "electron_density_of_states_mass_mₑ": 1.9, "effective_density_of_conduction_states_at_300_K_per_cm3": 6.4e+19, "conduction_bottom_at": "Γ", "distance_to_the_next_conduction_band_eV": 0.08, "hole_mass_mₑ": 2.0, "hole_masses_by_direction_mₑ": {"normal to the bc plane": 1.6, "along b": 2.2, "along c": 2.5}, "hole_density_of_states_mass_mₑ": 7.4, "effective_density_of_valence_states_at_300_K_per_cm3": 5e+20, "valence_top_at": "Γ", "distance_to_the_next_valence_band_eV": 0.04}, "ground_state": {"method": "r²SCAN", "program": "dft", "energy_above_hull_meV_per_atom": 38, "magnetic_order": "none"}, "notes_on_the_results": {"notes": ["The remaining notes are on the crystal's structure and ground state.", "The crystal lies 38 meV per atom above another structure of this formula, one from our own calculations in space group P3_121."]}, "run_times": {"this_property": ["r²SCAN single point with band energies, 2 runs (8 atoms, 72 k-points): 8 s (bands at 1 k-point) and 18 s (bands at 121 k-points) on 4 vCPUs (AMD EPYC).", "r²SCAN single point with band energies, 4 runs (8 atoms, 72 k-points): from 9 s (bands at 290 k-points) to 11 s (bands at 320 k-points) on 16 vCPUs (AMD EPYC), summing to 38 s.", "BoltzTraP2, band interpolation and Boltzmann transport (8 atoms, 6 bands, 639 irreducible k-points): 10 s on 4 vCPUs (AMD EPYC).", "Together these used 13 vCPU-minutes."]}}